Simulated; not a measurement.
{"series": "Interstitials diffusing along the Σ7 (321)[-111] symmetric tilt boundary of RuAl (CsCl type)", "what_changes": "the moving element", "about": "These values are gathered from the members' own records, and the series may have further members that aren't given here. A pair of members is compared in the methods that have both. The methods disagree on it if two put it in opposite orders, each by more than any stated margin, and it's otherwise too close to tell if one is within that margin. Signs are counted likewise. A percentage is null where the mean size is within the margin. Agreement between methods doesn't show that they're right.", "quantities": [{"quantity": "migration barrier in the easiest direction, in eV", "methods_and_checks": ["r²SCAN forms and saddles in the DFT code, from a learned potential's search, with the other methods as single points on those structures, scaled to their own lattices. They're at 0 K, with one defect in a small periodic cell. Each migration barrier counts from the lowest state in its own cell, so a boundary that binds the mover can have a higher one than the crystal and still carry more. A migration barrier leaves out the cost of forming the defect. Antisites weren't sought beside a guest, while one of the host's own defects stands for any small group that was found with that atom less or more. Too few measurements could be compared to pass or fail our migration barriers in conducting compounds. The mean error of r²SCAN was 1.56 eV for 3 loosely measured activation energies of guests in films of TiN (205% of their size, with all of ours too high). Such measurements disagree widely, and a film may have open gaps between its grains."], "members": [{"member": "H as an interstitial", "r²SCAN": 0.48, "PBEsol": 0.44, "RPBE": 0.43}, {"member": "B as an interstitial", "r²SCAN": 1.06, "PBEsol": 1.05, "RPBE": 0.96}, {"member": "C as an interstitial", "r²SCAN": 1.64, "PBEsol": 1.66, "RPBE": 1.58}, {"member": "N as an interstitial", "r²SCAN": 1.44, "PBEsol": 1.37, "RPBE": 1.25}, {"member": "O as an interstitial", "r²SCAN": 1.04, "PBEsol": 0.91, "RPBE": 0.91}, {"member": "F as an interstitial", "note": "For F as an interstitial, at the boundary: its lowest form also has Al of the clean cell over 0.7 Å from any site, as when the guest pushes an atom aside or takes its place.", "r²SCAN": 0.72, "PBEsol": 0.73, "RPBE": 0.68}, {"member": "the Al interstitial", "note": "In the perfect crystal its lowest form is Al on Ru and what that has displaced, which in r²SCAN is 0.44 eV under the lowest listed one with no antisite.", "r²SCAN": 1.04, "PBEsol": 1.01, "RPBE": 0.95}, {"member": "the Ru interstitial", "r²SCAN": 0.41, "PBEsol": 0.41, "RPBE": 0.36}], "agreement": {"margin": 0.05, "all methods": {"on_each_member's_sign": {"agree": 8, "disagree": 0}, "on_each_pair's_order": {"agree": 24, "disagree": 0, "too_close_to_tell": 4}}, "PBEsol against r²SCAN": {"on_each_member's_sign": {"agree": 8, "disagree": 0}, "on_each_pair's_order": {"agree": 24, "disagree": 0, "too_close_to_tell": 4}, "mean_difference": -0.0312, "mean_absolute_difference_as_percent_of_the_mean_size": 4.0, "mean_absolute_difference_in_changes_between_members_as_percent_of_their_mean_size": 11.0}, "RPBE against r²SCAN": {"on_each_member's_sign": {"agree": 8, "disagree": 0}, "on_each_pair's_order": {"agree": 25, "disagree": 0, "too_close_to_tell": 3}, "mean_difference": -0.0887, "mean_absolute_difference_as_percent_of_the_mean_size": 9.1, "mean_absolute_difference_in_changes_between_members_as_percent_of_their_mean_size": 11.3}}}, {"quantity": "segregation energy of the lowest state, in eV (negative where it's bound)", "methods_and_checks": [{"for": ["H as an interstitial", "B as an interstitial", "C as an interstitial", "N as an interstitial", "O as an interstitial", "F as an interstitial", "the Ru interstitial"], "about": "r²SCAN forms and saddles in the DFT code, from a learned potential's search, with the other methods as single points on those structures, scaled to their own lattices. They're at 0 K, with one defect in a small periodic cell. Each migration barrier counts from the lowest state in its own cell, so a boundary that binds the mover can have a higher one than the crystal and still carry more. A migration barrier leaves out the cost of forming the defect. Antisites weren't sought beside a guest, while one of the host's own defects stands for any small group that was found with that atom less or more. Too few measurements could be compared to pass or fail our migration barriers in conducting compounds. The mean error of r²SCAN was 1.56 eV for 3 loosely measured activation energies of guests in films of TiN (205% of their size, with all of ours too high). Such measurements disagree widely, and a film may have open gaps between its grains."}, {"for": ["the Al interstitial"], "about": "r²SCAN forms and saddles in the DFT code, from a learned potential's search, with the other methods as single points on those structures, scaled to their own lattices. They're at 0 K, with one defect in a small periodic cell. Each migration barrier counts from the lowest state in its own cell, so a boundary that binds the mover can have a higher one than the crystal and still carry more. A migration barrier leaves out the cost of forming the defect. Antisites weren't sought beside a guest, while one of the host's own defects stands for any small group that was found with that atom less or more. Too few measurements could be compared to pass or fail our migration barriers in conducting compounds. The mean error of r²SCAN was 1.56 eV for 3 loosely measured activation energies of guests in films of TiN (205% of their size, with all of ours too high). Such measurements disagree widely, and a film may have open gaps between its grains. The perfect crystal's energy, from which a segregation energy counts, is corrected to a cell of 432 sites, by r²SCAN's change there, in every method. "}], "members": [{"member": "H as an interstitial", "r²SCAN": -0.44, "PBEsol": -0.43, "RPBE": -0.4}, {"member": "B as an interstitial", "r²SCAN": -1.47, "PBEsol": -1.49, "RPBE": -1.31}, {"member": "C as an interstitial", "r²SCAN": -1.17, "PBEsol": -1.22, "RPBE": -1.15}, {"member": "N as an interstitial", "r²SCAN": -0.68, "PBEsol": -0.79, "RPBE": -0.7}, {"member": "O as an interstitial", "r²SCAN": -1.0, "PBEsol": -1.03, "RPBE": -1.04}, {"member": "F as an interstitial", "note": "For F as an interstitial, at the boundary: its lowest form also has Al of the clean cell over 0.7 Å from any site, as when the guest pushes an atom aside or takes its place.", "r²SCAN": -2.17, "PBEsol": -2.2, "RPBE": -2.08}, {"member": "the Al interstitial", "note": "In the perfect crystal its lowest form is Al on Ru and what that has displaced, which in r²SCAN is 0.44 eV under the lowest listed one with no antisite. For the Al interstitial, in the perfect crystal: its lowest form has an atom on another element's site, and might come apart. For the Al interstitial, in the perfect crystal: its route in any direction passes a form with an atom on another element's site, and such routes weren't sought systematically.", "r²SCAN": -3.8, "PBEsol": -4.13, "RPBE": -3.72}, {"member": "the Ru interstitial", "r²SCAN": -3.26, "PBEsol": -3.64, "RPBE": -3.24}], "agreement": {"margin": 0.05, "all methods": {"on_each_member's_sign": {"agree": 8, "disagree": 0}, "on_each_pair's_order": {"agree": 28, "disagree": 0}}, "PBEsol against r²SCAN": {"on_each_member's_sign": {"agree": 8, "disagree": 0}, "on_each_pair's_order": {"agree": 28, "disagree": 0}, "mean_difference": -0.118, "mean_absolute_difference_as_percent_of_the_mean_size": 6.9, "mean_absolute_difference_in_changes_between_members_as_percent_of_their_mean_size": 11.3}, "RPBE against r²SCAN": {"on_each_member's_sign": {"agree": 8, "disagree": 0}, "on_each_pair's_order": {"agree": 28, "disagree": 0}, "mean_difference": 0.0437, "mean_absolute_difference_as_percent_of_the_mean_size": 3.4, "mean_absolute_difference_in_changes_between_members_as_percent_of_their_mean_size": 5.3}}}, {"quantity": "migration barrier in the easiest direction less the perfect crystal's, in eV", "methods_and_checks": ["r²SCAN forms and saddles in the DFT code, from a learned potential's search, with the other methods as single points on those structures, scaled to their own lattices. They're at 0 K, with one defect in a small periodic cell. Each migration barrier counts from the lowest state in its own cell, so a boundary that binds the mover can have a higher one than the crystal and still carry more. A migration barrier leaves out the cost of forming the defect. Antisites weren't sought beside a guest, while one of the host's own defects stands for any small group that was found with that atom less or more. Too few measurements could be compared to pass or fail our migration barriers in conducting compounds. The mean error of r²SCAN was 1.56 eV for 3 loosely measured activation energies of guests in films of TiN (205% of their size, with all of ours too high). Such measurements disagree widely, and a film may have open gaps between its grains."], "members": [{"member": "H as an interstitial", "r²SCAN": 0.28, "PBEsol": 0.25, "RPBE": 0.24}, {"member": "B as an interstitial", "r²SCAN": -0.32, "PBEsol": -0.32, "RPBE": -0.34}, {"member": "C as an interstitial", "r²SCAN": -0.08, "PBEsol": -0.07, "RPBE": 0.03}, {"member": "N as an interstitial", "r²SCAN": -0.54, "PBEsol": -0.43, "RPBE": -0.39}, {"member": "O as an interstitial", "r²SCAN": -0.56, "PBEsol": -0.47, "RPBE": -0.35}, {"member": "F as an interstitial", "note": "For F as an interstitial, at the boundary: its lowest form also has Al of the clean cell over 0.7 Å from any site, as when the guest pushes an atom aside or takes its place.", "r²SCAN": 0.6, "PBEsol": 0.61, "RPBE": 0.58}, {"member": "the Al interstitial", "note": "In the perfect crystal its lowest form is Al on Ru and what that has displaced, which in r²SCAN is 0.44 eV under the lowest listed one with no antisite. For the Al interstitial, in the perfect crystal: its lowest form has an atom on another element's site, and might come apart. For the Al interstitial, in the perfect crystal: its route in any direction passes a form with an atom on another element's site, and such routes weren't sought systematically.", "r²SCAN": 0.51, "PBEsol": 0.68, "RPBE": 0.57}, {"member": "the Ru interstitial", "r²SCAN": 0.34, "PBEsol": 0.34, "RPBE": 0.29}], "agreement": {"margin": 0.05, "all methods": {"on_each_member's_sign": {"agree": 7, "disagree": 0, "too_close_to_tell": 1}, "on_each_pair's_order": {"agree": 23, "disagree": 1, "too_close_to_tell": 4}}, "PBEsol against r²SCAN": {"on_each_member's_sign": {"agree": 8, "disagree": 0}, "on_each_pair's_order": {"agree": 26, "disagree": 1, "too_close_to_tell": 1}, "mean_difference": 0.045, "mean_absolute_difference_as_percent_of_the_mean_size": 13.0, "mean_absolute_difference_in_changes_between_members_as_percent_of_their_mean_size": 14.1}, "RPBE against r²SCAN": {"on_each_member's_sign": {"agree": 7, "disagree": 0, "too_close_to_tell": 1}, "on_each_pair's_order": {"agree": 23, "disagree": 0, "too_close_to_tell": 5}, "mean_difference": 0.05, "mean_absolute_difference_as_percent_of_the_mean_size": 20.4, "mean_absolute_difference_in_changes_between_members_as_percent_of_their_mean_size": 20.6}}}, {"quantity": "activation energy of that mover's dilute flux in the easiest direction less the perfect crystal's, in eV (with the segregation energy counted)", "methods_and_checks": [{"for": ["H as an interstitial", "B as an interstitial", "C as an interstitial", "N as an interstitial", "O as an interstitial", "F as an interstitial", "the Ru interstitial"], "about": "r²SCAN forms and saddles in the DFT code, from a learned potential's search, with the other methods as single points on those structures, scaled to their own lattices. They're at 0 K, with one defect in a small periodic cell. Each migration barrier counts from the lowest state in its own cell, so a boundary that binds the mover can have a higher one than the crystal and still carry more. A migration barrier leaves out the cost of forming the defect. Antisites weren't sought beside a guest, while one of the host's own defects stands for any small group that was found with that atom less or more. Too few measurements could be compared to pass or fail our migration barriers in conducting compounds. The mean error of r²SCAN was 1.56 eV for 3 loosely measured activation energies of guests in films of TiN (205% of their size, with all of ours too high). Such measurements disagree widely, and a film may have open gaps between its grains."}, {"for": ["the Al interstitial"], "about": "r²SCAN forms and saddles in the DFT code, from a learned potential's search, with the other methods as single points on those structures, scaled to their own lattices. They're at 0 K, with one defect in a small periodic cell. Each migration barrier counts from the lowest state in its own cell, so a boundary that binds the mover can have a higher one than the crystal and still carry more. A migration barrier leaves out the cost of forming the defect. Antisites weren't sought beside a guest, while one of the host's own defects stands for any small group that was found with that atom less or more. Too few measurements could be compared to pass or fail our migration barriers in conducting compounds. The mean error of r²SCAN was 1.56 eV for 3 loosely measured activation energies of guests in films of TiN (205% of their size, with all of ours too high). Such measurements disagree widely, and a film may have open gaps between its grains. The perfect crystal's energy, from which a segregation energy counts, is corrected to a cell of 432 sites, by r²SCAN's change there, in every method. "}], "members": [{"member": "H as an interstitial", "r²SCAN": -0.15, "PBEsol": -0.18, "RPBE": -0.17}, {"member": "B as an interstitial", "r²SCAN": -1.79, "PBEsol": -1.81, "RPBE": -1.65}, {"member": "C as an interstitial", "r²SCAN": -1.25, "PBEsol": -1.29, "RPBE": -1.12}, {"member": "N as an interstitial", "r²SCAN": -1.22, "PBEsol": -1.22, "RPBE": -1.09}, {"member": "O as an interstitial", "r²SCAN": -1.55, "PBEsol": -1.5, "RPBE": -1.39}, {"member": "F as an interstitial", "note": "For F as an interstitial, at the boundary: its lowest form also has Al of the clean cell over 0.7 Å from any site, as when the guest pushes an atom aside or takes its place.", "r²SCAN": -1.56, "PBEsol": -1.58, "RPBE": -1.5}, {"member": "the Al interstitial", "note": "In the perfect crystal its lowest form is Al on Ru and what that has displaced, which in r²SCAN is 0.44 eV under the lowest listed one with no antisite. For the Al interstitial, in the perfect crystal: its lowest form has an atom on another element's site, and might come apart. For the Al interstitial, in the perfect crystal: its route in any direction passes a form with an atom on another element's site, and such routes weren't sought systematically.", "r²SCAN": -3.29, "PBEsol": -3.45, "RPBE": -3.15}, {"member": "the Ru interstitial", "r²SCAN": -2.91, "PBEsol": -3.3, "RPBE": -2.94}], "agreement": {"margin": 0.05, "all methods": {"on_each_member's_sign": {"agree": 8, "disagree": 0}, "on_each_pair's_order": {"agree": 26, "disagree": 0, "too_close_to_tell": 2}}, "PBEsol against r²SCAN": {"on_each_member's_sign": {"agree": 8, "disagree": 0}, "on_each_pair's_order": {"agree": 26, "disagree": 0, "too_close_to_tell": 2}, "mean_difference": -0.0762, "mean_absolute_difference_as_percent_of_the_mean_size": 5.2, "mean_absolute_difference_in_changes_between_members_as_percent_of_their_mean_size": 12.3}, "RPBE against r²SCAN": {"on_each_member's_sign": {"agree": 8, "disagree": 0}, "on_each_pair's_order": {"agree": 26, "disagree": 0, "too_close_to_tell": 2}, "mean_difference": 0.0888, "mean_absolute_difference_as_percent_of_the_mean_size": 5.9, "mean_absolute_difference_in_changes_between_members_as_percent_of_their_mean_size": 7.4}}}]}